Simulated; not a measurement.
{"property": "segregation of a dopant, solute or vacancy to a planar fault", "host": "W", "host_structure": "bcc", "fault": "top of the slip by 1/2[1 1 -1] on (1 1 2)", "guest": "Sc on a site of W", "series": ["Guests on sites of W at the top of the slip by 1/2[1 1 -1] on (1 1 2) in bcc W"], "definition": "A segregation energy is that of the cell with the guest at a site, less that with it at the reference, 11.1 Å from the fault's middle. A negative one means that the fault binds the guest. The crystal has slipped by 0.43 of the vector, where its energy is highest, so a negative one lowers the barrier to slip.", "method": "r²SCAN, with plane waves and PAW, in a fixed periodic cell of 102 sites, in which the faults lie 22 Å apart and the guest 9.0 Å from its images. The learned potential PET-MAD, which knows no charge, relaxed 15 starts, with the guest or its neighbours pushed off each site. r²SCAN relaxed every atom, from each ideal site, keeping each start's symmetry, with each atomic plane's centre held sideways. The plane waves faded out smoothly about a cutoff of 330 eV, with Gaussian smearing of 0.2 eV, and energies are taken to zero width. It was relaxed on 4×4×1 k-points, and its energy is on 7×7×2. The DFT code's search for lower electronic states ran on each final structure, on the coarser mesh, and included magnetic ones. PBEsol and RPBE repeated the main sites as single points on r²SCAN's structures, at 330 and 330 eV. The structures were scaled by 0.995 for PBEsol and 1.009 for RPBE, which brings the pure host to that functional's own volume. There is no spin–orbit coupling, and no vibration or temperature. Neighbours are listed out to 3.35 Å, or to 1.22 times the nearest one's distance if that is more.", "known_errors": "These segregation energies haven't been checked against measurements. Wider or longer cells, or denser k-meshes, moved the energies of ten substitutional solutes in nonmagnetic elemental metals by 0.005 eV (5%) on average, and at most by 0.02. Larger cells weren't tried in compounds. A search with three times the starts and no symmetry changed one of 13 cases drawn at random, none of them an interstitial, by over 0.01 eV. That was Ni in TiN, by 0.06, which can leave its site in several directions. A metal's expansion is an estimate, corrected by the finer mesh's stress and a guessed stiffness, and can differ by 0.05 Å from its relaxed structure's.", "segregation_energy_on_the_site_nearest_the_fault's_middle_eV": {"r2SCAN": -0.341, "PBEsol": -0.21, "RPBE": -0.25}, "agreement": "The methods agree on the sign. They span 0.131, or 49% of their mean size.", "sites": [{"height_ang": -0.75, "segregation_energy_eV": {"r2SCAN": -0.341, "PBEsol": -0.21, "RPBE": -0.25}, "r2SCAN": {"without_the_guest": {"neighbours_ang": "2 W at 2.713, 5 W at 2.743, 1 W at 2.869, 3 W at 3.168", "bader_charge_e": -0.03}, "neighbours_ang": "2 W at 2.766, 1 W at 2.812, 2 W at 2.821, 1 W at 2.850, 1 W at 2.882, 1 W at 2.933, 2 W at 3.172, 1 W at 3.223", "move_off_the_site_ang": 0.07, "bader_charge_e": 1.4, "segregation_on_the_coarser_mesh_eV": -0.384}}, {"height_ang": -2.04, "segregation_energy_eV": {"r2SCAN": -0.014, "PBEsol": 0.062, "RPBE": 0.031}, "r2SCAN": {"without_the_guest": {"neighbours_ang": "1 W at 2.736, 4 W at 2.743, 2 W at 2.747, 1 W at 2.869, 1 W at 3.162, 4 W at 3.169", "bader_charge_e": 0.03}, "neighbours_ang": "1 W at 2.787, 2 W at 2.801, 2 W at 2.817, 1 W at 2.820, 1 W at 2.825, 1 W at 2.852, 2 W at 3.136, 1 W at 3.182, 2 W at 3.197", "move_off_the_site_ang": 0.05, "bader_charge_e": 1.42, "segregation_on_the_coarser_mesh_eV": -0.053}}, {"height_ang": -3.34, "segregation_energy_eV": {"r2SCAN": 0.154}, "r2SCAN": {"without_the_guest": {"neighbours_ang": "1 W at 2.732, 2 W at 2.738, 5 W at 2.745, 1 W at 3.158, 2 W at 3.163, 3 W at 3.170", "bader_charge_e": 0.01}, "neighbours_ang": "7 W at 2.786, 1 W at 2.788, 4 W at 3.163, 2 W at 3.170", "move_off_the_site_ang": 0.0, "bader_charge_e": 1.39, "segregation_on_the_coarser_mesh_eV": 0.108}}, {"height_ang": -9.8, "segregation_energy_eV": {"r2SCAN": -0.01}, "r2SCAN": {"without_the_guest": {"neighbours_ang": "8 W at 2.744, 6 W at 3.169", "bader_charge_e": 0.0}, "neighbours_ang": "4 W at 2.784, 4 W at 2.789, 5 W at 3.167, 1 W at 3.171", "move_off_the_site_ang": 0.0, "bader_charge_e": 1.4, "segregation_on_the_coarser_mesh_eV": -0.019}}, {"height_ang": -11.09, "role": "the reference", "stands_at_eV": 0.0, "r2SCAN": {"without_the_guest": {"neighbours_ang": "8 W at 2.744, 6 W at 3.169", "bader_charge_e": 0.0}, "neighbours_ang": "8 W at 2.787, 6 W at 3.168", "move_off_the_site_ang": 0.0, "bader_charge_e": 1.4}}], "relaxation_volume_at_the_reference_from_the_cell's_pressure_r2SCAN_ang3": 2.4, "clean_fault_r2SCAN": {"energy_mJ_per_m2": 2019, "expansion_along_the_normal_ang": 0.19, "volume_for_each_site_ang3": 16.05}, "perfect_crystal_r2SCAN": {"space_group": "Im-3m (229)", "unstrained_cell_to_which_the_indices_refer": {"a_ang": 3.169, "b_ang": 3.169, "c_ang": 3.169, "alpha": 90.0, "beta": 90.0, "gamma": 90.0}, "bulk_modulus_at_fixed_shape_and_sites_GPa": 319}, "structures_r2SCAN": {"about": "The atoms are those nearest the guest, in Å from it, with z along the fault's normal.", "cell_ang": [[0.0, -8.963, 0.0], [8.233, 4.482, 0.0], [0.65, -2.241, 22.181]], "at_a_height_of_-0.75_ang": ["Sc 0.000 0.000 0.000", "W -0.297 2.324 1.468", "W -0.295 -2.327 1.467", "W 0.901 -0.001 -2.664", "W -0.944 2.276 -1.371", "W -0.944 -2.277 -1.372", "W 0.624 -0.001 2.781", "W 2.881 0.000 -0.080", "W -2.932 -0.001 -0.079", "W 1.812 -2.221 -1.357", "W 1.815 2.220 -1.359", "W -1.849 0.000 -2.639", "W -2.098 -0.001 2.722", "W 2.444 2.247 1.441", "W 2.445 -2.245 1.442", "W -3.000 -2.243 1.438", "W -3.005 2.243 1.437", "W 3.365 0.000 2.719", "W -0.008 4.479 -0.109", "W -3.672 2.233 -1.370", "W -3.673 -2.233 -1.371", "W 3.656 -0.001 -2.672", "W -0.021 -2.242 -3.945", "W -0.020 2.241 -3.946", "W -1.203 2.248 4.044", "W -1.203 -2.248 4.045", "W 1.550 2.244 4.042", "W 1.550 -2.245 4.042"], "at_the_reference": ["Sc 0.000 0.000 0.000", "W 0.920 0.000 -2.629", "W 2.785 0.000 0.002", "W -0.920 0.000 2.629", "W -2.785 0.000 -0.002", "W 0.925 2.278 1.314", "W -0.925 -2.278 -1.314", "W 0.925 -2.279 1.314", "W -0.925 2.279 -1.314", "W 1.834 -2.235 -1.293", "W -1.834 2.235 1.293", "W 1.834 2.235 -1.293", "W -1.834 -2.235 1.293", "W 1.830 0.000 2.588", "W -1.830 0.000 -2.588", "W 3.653 -2.241 1.303", "W -3.653 2.241 -1.303", "W 3.653 2.241 1.303", "W -3.653 -2.241 -1.303", "W 0.000 4.482 0.000", "W -3.661 0.000 2.593", "W 3.661 0.000 -2.593", "W -0.001 -2.248 -3.889", "W 0.001 2.248 3.889", "W -0.001 2.248 -3.889", "W 0.001 -2.248 3.889"]}, "run_times": ["r²SCAN relaxation of the perfect crystal, in the DFT code (1 atoms): 11 s on 8 vCPUs (AMD EPYC).", "r²SCAN single points of the perfect crystal, in the DFT code (17 atoms): 306 s on 8 vCPUs (AMD EPYC).", "r²SCAN relaxations and single points along a slip, in the DFT code, 2 runs (17 atoms): 165 to 1,400 s each on 16 vCPUs (AMD EPYC).", "a search of a guest's sites and forms on the learned potential PET-MAD (102 atoms): 39 s on 16 vCPUs (AMD EPYC).", "r²SCAN runs of the wide cell without a guest, in the DFT code, 2 runs (102 atoms): 219 to 457 s each on 16 vCPUs (AMD EPYC, Intel Xeon).", "r²SCAN relaxation and single point of a guest at one site, in the DFT code, 5 runs (102 atoms): 1,266 to 3,005 s each on 16 vCPUs (AMD EPYC, Intel Xeon, Intel Xeon 6975P-C).", "PBEsol search for the perfect crystal's volume, in the DFT code (1 atoms): 5 s on 8 vCPUs (AMD EPYC).", "PBEsol single points on r²SCAN's structures, in the DFT code, 3 runs (102 atoms): 669 to 815 s each on 16 vCPUs (AMD EPYC 9755, Intel Xeon 6975P-C).", "RPBE search for the perfect crystal's volume, in the DFT code (1 atoms): 5 s on 8 vCPUs (AMD EPYC).", "RPBE single points on r²SCAN's structures, in the DFT code, 3 runs (102 atoms): 622 to 791 s each on 16 vCPUs (AMD EPYC 9755, Intel Xeon 6975P-C)."]}